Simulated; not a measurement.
{"property": "cleavage with guests", "host": "Rh", "host_structure": "fcc", "plane": "(1 1 1)", "guest": "Nb on Rh sites", "coverage": "4.0 per nm², which is 1 in 4 of the plane's own cells", "series": ["The cleavage of fcc Rh on (1 1 1), with guests on Rh sites, 1 in 4 cells", "The cleavage of fcc Rh on (1 1 1), with Nb on Rh sites"], "definition": "The guests lie in an ordered sheet at the cut. The work of separation is the energy to part the crystal at a cut, per unit area, and so is the sum of the two new faces' energies. The rigid one moves the two sides apart with no atom relaxed, and the traction is its slope with the opening. The relaxed work's change for each guest is the guest's energy on the new face less that in the crystal, which is the segregation energy in Rice and Wang's theory of embrittlement. A negative one weakens the crystal. The number of guests is fixed, as in a fast fracture, and every cell is neutral. The relaxed work takes them from their lowest form in the crystal to their lowest on a face, and the rigid one parts the crystal as it has relaxed around them. The rigid values are those of one cut. The cut one layer further along, or one that leaves the guests on the other half, can be weaker. Other defects of the same atoms in the crystal, such as an interstitial guest beside a vacancy, weren't searched, and may be lower. The z axis is the plane's normal, so a slab's upper face is (1 1 1).", "method": "r²SCAN in VASP 6.6.1 (a patched build), on 28 sites that are 15.4 Å thick, in a cell of 5.37 × 5.37 Å at 60°, with about 12.5 Å of vacuum once they're apart. The learned potential PET-MAD ranked the plane's cuts, of which r²SCAN's lowest was taken, and searched the clean faces for a reconstruction in this cell. It then relaxed the guest from the faces' outermost Rh sites, and from each sort of Rh site in the crystal, in 22 relaxations. r²SCAN relaxed the lowest forms, and every value and structure here is DFT's. In the crystal the plane's lattice and the cell's lean were held, and its height relaxed on the coarser mesh, so the traction at no opening isn't quite zero. Moments were tried with the guest in the crystal and on a face. In the guest's relaxations, the host's own atoms were given moments only on a face whose clean form has some. Proposed forms in which a layer peels off, or a whole dense plane of a clean face slides onto other sites, were left out, since in a metastable crystal they begin another phase. The slab's middle, with 4 of its atoms, was held as in the crystal. The rest was relaxed on 25 k-points, and the energy is on 75 k-points, with Methfessel–Paxton smearing of 0.16 eV and, where its faces differ, a dipole correction. A relaxation had that only if the slab has a gap and its two vacuum levels differ by over 1 eV. The closed cell has the same points in the plane, and its cut was opened by lengthening its third vector, with fewer points along that as it opens, which can move the curve's tail by up to 3% of the work. All values are from plane waves to 600 eV and the PAW datasets Rh_sv_GW and Nb_sv_GW. Stresses were corrected for the basis's Pulay stress. Moments, parallel on each face, were tried on any d elements among the atoms that lose bonds. A magnetic state is given if it's over 4 meV lower, so where moments are just setting in, a traction can be too high by a few per cent of the peak. PBEsol, RPBE and r²SCAN+rVV10 repeated the key energies, and the traction at r²SCAN's peak, as single points on its structures, strained to their own lattices, but for r²SCAN+rVV10, which is on r²SCAN's. The other functionals had the starting moments of r²SCAN's magnetic states, and tried no others. Bader's charges are from critic2. Neighbours are listed out to 3.28 Å, or to 1.22 times the nearest one's distance if that is more, and gaps are those on the k-mesh. There is no spin–orbit coupling, zero-point motion or temperature.", "known_errors": "On the cases calculated so far, the main method missed its check against published measurements, most of them taken from abstracts or at second hand: against solutes' measured enthalpies of segregation to elements' surfaces, the sign was right in 63 of 69. The size was off by 85% (0.33 eV) at the median of 30, and typically 1.7 times the measured one, and the order was right in 87% of the pairs whose measurements differ by over 30%. In a few tests, a finer k-mesh, a thicker slab or single points in a second code, our DFT code, moved a guest's change in the relaxed work by about 0.01 eV, or under 1% of its cell's work. A harder search of 9 random cases moved none by over 0.01 eV. Those forms are included, but a face, or a guest on a site, may have a lower one too. The changes in the rigid work and the traction depend far more on the guest's form, and on how it lies to the cut: with N in AlN, two equally low forms give the first as 0.0 and −1.0 eV. ", "doubts": ["Some of these results are doubtful; see the notes after them."], "change_in_the_relaxed_work_eV_per_guest": {"r2SCAN": 0.35, "PBEsol": 0.28, "RPBE": 0.41, "r2SCAN+rVV10": 0.31}, "agreement_on_that_change": "The methods agree on the sign. They span 0.13 eV, or 39% of their mean size.", "change_in_the_relaxed_work_percent": {"r2SCAN": 4.9, "PBEsol": 3.7, "RPBE": 7.0, "r2SCAN+rVV10": 3.7}, "change_in_the_rigid_work_eV_per_guest": {"r2SCAN": 0.44, "PBEsol": 0.38, "RPBE": 0.51, "r2SCAN+rVV10": 0.41}, "change_in_the_peak_traction_percent": {"r2SCAN": 2.0, "PBEsol": 0.2, "RPBE": 2.8, "r2SCAN+rVV10": 1.6}, "agreement_on_the_traction's_change": "A method is within 1.5 percentage points of zero, so the sign is unsure. The methods span 2.6 percentage points, or 158% of their mean size.", "relaxed_work_of_separation_J_per_m2": {"with_guests": {"r2SCAN": 4.76, "PBEsol": 5.09, "RPBE": 3.91, "r2SCAN+rVV10": 5.52}, "clean": {"r2SCAN": 4.54, "PBEsol": 4.91, "RPBE": 3.65, "r2SCAN+rVV10": 5.32}}, "peak_traction_GPa": {"with_guests": {"r2SCAN": 35.2, "PBEsol": 37.9, "RPBE": 30.6, "r2SCAN+rVV10": 37.7}, "clean": {"r2SCAN": 34.5, "PBEsol": 37.8, "RPBE": 29.8, "r2SCAN+rVV10": 37.1}}, "cut": {"bonds_broken_in_the_cell": "12 Rh–Rh of 2.69 Å", "outermost_atoms": "4 Rh on both faces", "gap_between_its_atomic_planes_ang": 2.19}, "perfect_crystal_r2SCAN": {"space_group": "Fm-3m (225)", "conventional_cell_to_which_the_indices_refer": {"a_ang": 3.8}, "atoms": [{"element": "Rh", "neighbours_ang": "12 Rh at 2.687", "bader_charge_e": 0.0}]}, "guest_in_the_crystal_r2SCAN": {"distance_from_the_cut's_middle_ang": 1.1, "neighbours_ang": "6 Rh at 2.687, 6 Rh at 2.701", "bader_charge_e": 1.48, "expansion_along_the_normal_on_the_coarser_mesh_ang": 0.1, "that_on_the_finer_mesh_estimated_from_its_remaining_stress_ang": 0.07, "starts_on_the_coarser_mesh": [{"start": "one of the search's", "ended": "as the one given"}], "structure": {"cell_ang": [[5.374, 0.0, 0.0], [2.687, 4.654, 0.0], [-2.687, -1.551, 15.454]], "atoms_ang": ["Rh 1.344 0.776 1.103", "Rh 2.686 1.551 3.315", "Rh 4.031 2.327 5.528", "Rh 5.372 3.102 7.721", "Rh 6.718 3.879 9.868", "Rh 8.060 4.653 12.140", "Rh 2.685 3.104 1.106", "Rh 4.031 3.880 3.315", "Rh 5.372 4.656 5.525", "Rh 6.718 5.432 7.721", "Rh 8.061 6.206 9.931", "Rh 9.405 6.984 12.140", "Rh 10.749 7.757 14.350", "Rh 4.031 0.774 1.106", "Rh 5.375 1.551 3.315", "Rh 6.718 2.325 5.525", "Rh 8.064 3.102 7.721", "Rh 9.405 3.878 9.931", "Rh 10.750 4.653 12.140", "Rh 12.092 5.430 14.350", "Rh 5.376 3.104 1.106", "Rh 6.718 3.879 3.378", "Rh 8.064 4.656 5.525", "Rh 9.405 5.430 7.718", "Rh 10.749 6.206 9.931", "Rh 12.092 6.981 12.143", "Rh 13.436 7.757 14.350", "Nb 9.405 5.430 14.350"]}}, "guest_on_a_face_r2SCAN": {"face": "upper", "height_over_the_host's_outermost_atom_ang": -0.01, "neighbours_ang": "3 Rh at 2.646, 6 Rh at 2.687", "bader_charge_e": 1.35, "work_function_eV": {"upper_face": 5.0, "lower_face": 5.14}, "starts_on_the_coarser_mesh": [{"start": "one of the search's", "ended": "as the one given"}], "structure": {"cell_ang": [[5.374, 0.0, 0.0], [2.687, 4.654, 0.0], [0.0, 0.0, 25.7]], "atoms_ang": ["Rh 1.344 0.775 6.288", "Rh 2.688 1.551 8.442", "Rh 4.031 2.326 10.630", "Rh 5.375 3.102 12.832", "Rh 6.718 3.878 14.971", "Rh 8.068 4.657 17.249", "Rh 2.686 3.103 6.299", "Rh 4.031 3.877 8.442", "Rh 5.375 4.654 10.617", "Rh 6.718 5.429 12.832", "Rh 8.060 6.206 15.054", "Rh 9.405 6.974 17.249", "Rh 10.766 7.747 19.411", "Rh 4.031 0.773 6.299", "Rh 5.374 1.551 8.442", "Rh 6.718 2.326 10.617", "Rh 8.062 3.102 12.832", "Rh 9.405 3.876 15.054", "Rh 10.743 4.657 17.249", "Rh 12.092 5.449 19.411", "Rh 5.376 3.103 6.299", "Rh 6.718 3.878 8.448", "Rh 8.062 4.654 10.617", "Rh 9.405 5.429 12.832", "Rh 10.750 6.206 15.054", "Rh 12.092 6.981 17.266", "Rh 13.419 7.747 19.411", "Nb 9.405 5.429 19.398"]}}, "clean_slab_r2SCAN": {"work_function_eV": 5.12, "largest_move_from_the_crystal's_sites_ang": 0.05}, "rigid_opening_with_guests_r2SCAN": {"columns": ["opening_ang", "energy_J_per_m2", "traction_GPa", "largest_moment_muB"], "rows": ["0 | 0.0 | 0.57 | –", "0.25 | 0.442 | 29.4 | –", "0.45 | 1.104 | 35.1 | –", "0.49 | 1.245 | 35.2 | –", "0.65 | 1.8 | 33.7 | –", "0.9 | 2.58 | 28.4 | –", "1.4 | 3.69 | 16.5 | 0.43", "2.2 | 4.504 | 5.56 | 0.52", "apart | 4.876 | – | 0.49"]}, "rigid_opening_clean_r2SCAN": {"columns": ["opening_ang", "energy_J_per_m2", "traction_GPa"], "rows": ["0 | 0.0 | 0.17", "0.25 | 0.437 | 29.2", "0.45 | 1.093 | 34.5", "0.65 | 1.77 | 32.6", "0.9 | 2.513 | 26.8", "1.4 | 3.545 | 15.1", "2.2 | 4.276 | 4.88", "apart | 4.594 | –"]}, "notes_on_the_results": {"doubts": ["From either of two starts, a single point for PBEsol's value kept under half the moments of the state that it repeats, so it may be another magnetic state's.", "From either of two starts, a single point for RPBE's value kept under half the moments of the state that it repeats, so it may be another magnetic state's.", "r²SCAN gave the host's atoms at the faces moments of up to 0.49 μB, though the crystal isn't a magnet. It tends to overstate metals' magnetism."]}, "run_times": ["r²SCAN relaxation of the crystal, in VASP (1 atoms): 168 s on 16 vCPUs (AMD EPYC).", "a search of cuts and their faces on the learned potential PET-MAD (7 atoms): 60 s on 16 vCPUs (Intel Xeon).", "r²SCAN relaxation of a slab, in VASP (7 atoms): 399 s on 16 vCPUs (AMD EPYC).", "r²SCAN trial of moments, in VASP (7 atoms): 632 s on 16 vCPUs (AMD EPYC).", "r²SCAN relaxation of a slab, from a shake, in VASP (7 atoms): 745 s on 16 vCPUs (AMD EPYC).", "a search of faces in a wider cell on the learned potential PET-MAD (28 atoms): 215 s on 16 vCPUs (AMD EPYC).", "r²SCAN relaxation of a slab, in VASP, 2 runs (28 atoms): 482 to 1,419 s each on 32 vCPUs (AMD EPYC).", "r²SCAN trial of moments, in VASP, 3 runs (28 atoms): 961 to 1,705 s each on 32 vCPUs (AMD EPYC, Intel Xeon).", "r²SCAN relaxation of a slab, from a shake, in VASP (28 atoms): 6,677 s on 32 vCPUs (AMD EPYC).", "a search of a guest's sites on the learned potential PET-MAD (28 atoms): 79 s on 16 vCPUs (AMD EPYC).", "r²SCAN single point of the closed cell, in VASP, 3 runs (28 atoms): 384 to 1,184 s each on 32 vCPUs (AMD EPYC, Intel Xeon).", "r²SCAN single point of a slab, in VASP, 4 runs (28 atoms): 1,616 to 4,085 s each on 32 vCPUs (AMD EPYC, Intel Xeon).", "r²SCAN single point of a partly opened cut, in VASP, 13 runs (28 atoms): 842 to 5,455 s each on 32 vCPUs (AMD EPYC).", "PBEsol relaxation of the crystal, in VASP (1 atoms): 27 s on 16 vCPUs (AMD EPYC).", "PBEsol single point of the closed cell, in VASP, 2 runs (28 atoms): 501 to 804 s each on 32 vCPUs (AMD EPYC).", "PBEsol single point of a slab, in VASP, 5 runs (28 atoms): 475 to 4,832 s each on 32 vCPUs (AMD EPYC).", "PBEsol single point of a partly opened cut, in VASP, 2 runs (28 atoms): 564 to 805 s each on 32 vCPUs (AMD EPYC).", "RPBE relaxation of the crystal, in VASP (1 atoms): 35 s on 16 vCPUs (AMD EPYC).", "RPBE single point of the closed cell, in VASP, 2 runs (28 atoms): 401 to 649 s each on 32 vCPUs (AMD EPYC, Intel Xeon).", "RPBE single point of a slab, in VASP, 5 runs (28 atoms): 646 to 3,799 s each on 32 vCPUs (AMD EPYC, Intel Xeon).", "RPBE single point of a partly opened cut, in VASP, 2 runs (28 atoms): 758 to 1,179 s each on 32 vCPUs (AMD EPYC, Intel Xeon).", "r²SCAN+rVV10 single point of the closed cell, in VASP, 2 runs (28 atoms): 573 to 1,240 s each on 32 vCPUs (AMD EPYC).", "r²SCAN+rVV10 single point of a slab, in VASP, 4 runs (28 atoms): 882 to 7,083 s each on 32 vCPUs (AMD EPYC, Intel Xeon).", "r²SCAN+rVV10 single point of a partly opened cut, in VASP, 2 runs (28 atoms): 1,178 to 1,328 s each on 32 vCPUs (AMD EPYC, Intel Xeon).", "r²SCAN relaxation of the crystal with its guest, in VASP (28 atoms): 1,268 s on 32 vCPUs (AMD EPYC)."]}